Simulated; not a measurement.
{"title": "A radical breaks one of a surface atom's bonds (the etchant: H; the surface: 4H-SiC(0001), with one F on each top Si atom; the site: 1; the bond: to *C (a back bond); the atom's end groups: F₂; the atom's bonds to the solid: 2; the atom that the radical attacks: its neighbour; the earlier steps: 1 × F₂)", "sort": "a radical breaks one of a surface atom's bonds", "series": [{"series": "A radical breaks one of a surface atom's bonds (the etchant: H; the surface: 4H-SiC(0001), with one F on each top Si atom; the site: 1; the bond: to *C (a back bond); the atom's end groups: F₂; the atom's bonds to the solid: 2; the earlier steps: 1 × F₂)", "what_changes": "the atom that the radical attacks", "here": "its neighbour"}, {"series": "A radical breaks one of a surface atom's bonds (the etchant: H; the surface: 4H-SiC(0001), with one F on each top Si atom; the site: 1; the atom's end groups at first: F; the atom that the radical attacks: its neighbour; the kind of bond: one to the solid; the earlier steps' gas: F₂)", "what_changes": "the number of earlier steps on that atom", "here": "1, (*C)₂SiF₂, bond to *C (a back bond)"}], "method": "The structures were to be converged with r²SCAN+rVV10 on a slab, in VASP 6.6.1, after any search for them with a learned potential.", "no_result": "The step wasn't searched, since the product of the earlier step (*C)₃SiF + F₂(g) → (*C)₂SiF₂ + *CF rearranged as it relaxed. ", "run_times": ["r²SCAN+rVV10 relaxation in VASP, with the learned potential PET-MAD choosing the steps, 2 runs (120 atoms): 373 to 444 s each on 16 vCPUs (AMD EPYC).", "r²SCAN+rVV10 single point in VASP, after a rough start in RPBE, 4 runs (120 to 122 atoms): 179 to 358 s each on 32 vCPUs (AMD EPYC).", "search for the lowest product with the learned potential PET-MAD and D3(BJ), 2 runs (122 atoms): 381 to 435 s each on 16 vCPUs (AMD EPYC).", "r²SCAN+rVV10 relaxation of a molecule in VASP, with the learned potential PET-MAD choosing the steps (2 atoms): 123 s on 8 vCPUs (AMD EPYC).", "r²SCAN+rVV10 single point of a molecule in VASP, after a rough start in RPBE (2 atoms): 95 s on 8 vCPUs (AMD EPYC).", "r²SCAN+rVV10 relaxation in VASP, with the learned potential PET-MAD choosing the steps, 2 runs (122 atoms): 221 to 308 s each on 32 vCPUs (AMD EPYC, Intel Xeon)."]}